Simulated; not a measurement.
{"material": "P6₃/mmc MoTe₂(0001) on R-3m Bi₂Te₂S(0001)", "family": "junctions of semiconductors and insulators", "design": {"substrate": "Bi2Te2S", "film": "MoTe2", "fit": 1}, "method": "One abrupt interface between two stoichiometric slabs in vacuum, at 0 K, with the film strained to the substrate. Indices are on the axes of each space group's standard setting. Each crystal was relaxed beforehand in r²SCAN+rVV10 in VASP. The learned potential PET-MAD ranked its faces and endings, and with D3 chose the arrangement, and but for magnetic metals and some other magnets set the film's thinning and inner displacements and each slab's far face, which DFT holds as they are. r²SCAN+rVV10 in our DFT code (PAW, 480 eV, dipole correction) relaxed up to 6 Å on each side of the interface, and the same atoms of each slab alone, for up to three pairs of endings. The values are those of the pair with the highest work of separation less the cost of its two cuts, which is the potential's less what the bare slabs gain in DFT. Band edges are those of the unstrained bulk crystals in HSE06, plus any spin–orbit shift, lined up by the atoms' potentials in each slab's middle, and followed to the interface along any field there. The spin–orbit shifts of Bi₂Te₂S are HSE06's own, on that build. They're how far the whole zone's edges move, against the mean potential, when the coupling is turned on. The spin–orbit shifts of MoTe₂ are from r²SCAN in VASP.", "check_against_measurements": {"summary": "The valence offsets were compared with published measurements on 103 pairs, whatever face was measured, and the conduction offsets on 40, many of them derived from measured gaps. They were 0.91 and 0.93 eV off (root mean square). Half of the valence offsets were within 0.38 eV, but 19 missed by over 1 eV, and the worst by 3.9 eV. Sorted afterwards, those with a face that is said to be made neutral by a partly filled plane, or with a warning of a field, did no better than predicting no change, and those with a gap of over 6 eV were about 1.2 eV off. The work and the dipole are unchecked. About a fifth of the library was added after this comparison: most of its magnets, ordered alloys and semimetals, every crystal of over 24 atoms, and those with Pr, Nd or a noble gas.", "properties": {"valence offset": {"bar": "missed, with a mean error in a change of 0.92 eV, against a bar of 0.35 and 1.76 for predicting no change", "least_change_taken_as_resolved": "0.95 eV"}, "conduction offset": {"bar": "missed, with a mean error in a change of 0.70 eV, against a bar of 0.35 and 1.42 for predicting no change", "least_change_taken_as_resolved": "0.95 eV"}}}, "known_limit": "Our DFT code often warns that a k-mesh, which is shifted off Γ, lacks the crystal's symmetry. For 107 bulk crystals with that warning, the HSE06 gaps were within 0.1 eV of VASP's. Its effect on the slabs is untested.", "warnings": ["Nothing tests how far the two crystals would react in time, or whether this interface could be grown. Other faces, endings or oxygen contents can give very different values."], "caution": "Some of these results are doubtful; see the notes after them.", "substrate": {"formula": "Bi2Te2S", "space_group": "R-3m", "lattice_lengths_A": [4.259, 4.259, 30.581], "face": "(0001)", "cells_in_the_ending": 1, "outer_planes_before_relaxing": "Te, Bi at 1.8 Å", "on_the_relaxed_bare_face": "each element's outermost atom lies at a depth of 0.0 Å for Te, 1.8 Å for Bi and 3.5 Å for S", "hse06_gap_eV": 0.14, "r2scan_rvv10_gap_without_spin_orbit_coupling_eV": 0.61, "spin_orbit_coupling_included": true, "bare_ionisation_energy_eV": 5.33, "bare_electron_affinity_eV": 5.2}, "film": {"formula": "MoTe2", "space_group": "P6_3/mmc", "lattice_lengths_A": [3.546, 3.546, 14.239], "face": "(0001)", "cells_in_the_ending": 1, "outer_planes_before_relaxing": "Te, Mo at 1.8 Å", "on_the_relaxed_bare_face": "each element's outermost atom lies at a depth of 0.0 Å for Te and 1.7 Å for Mo", "note": "The lattice lengths are the unstrained crystal's, and the bare levels the strained film's.", "hse06_gap_eV": 1.19, "r2scan_rvv10_gap_without_spin_orbit_coupling_eV": 0.9, "spin_orbit_coupling_included": true, "bare_ionisation_energy_eV": 5.27, "bare_electron_affinity_eV": 4.08}, "fit": "4 cells of MoTe₂(0001) on 3 of Bi₂Te₂S(0001), with [2-1-10] along [10-10], in 47.1 Å² and 93 atoms; the film is strained by +4.0% and +4.0% in the plane and −2.5% along its normal", "values": {"valence_offset_eV": 0.05, "conduction_offset_eV": 1.11, "work_of_separation_J_per_m2": 0.26, "shortest_distance_across_A": 3.77, "interface_dipole_eV": -0.01, "alignment": "between types I and II, as the two valence edges are nearly level"}, "standard_errors": {}, "definitions": {"valence_offset_eV": "The film's valence edge less the substrate's.", "conduction_offset_eV": "The film's conduction edge less the substrate's.", "work_of_separation_J_per_m2": "The energy to part the interface into two relaxed slabs, with the film still strained.", "shortest_distance_across_A": "The shortest distance between an atom of the substrate and one of the film.", "interface_dipole_eV": "How far joining raises the film's levels against the substrate's, from where a common vacuum level puts them."}, "search": ["the learned potential PET-MAD, with D3's dispersion, relaxed 32 placings, and has a work of separation of 0.29 J/m² for this one", "Bi₂Te₂S ends, before relaxing and in one cell of its face, in Te, Bi at 1.8 Å", "MoTe₂ ends, before relaxing and in one cell of its face, in Te, Mo at 1.8 Å"], "other_endings": [], "bonding": "shortest distance across 3.77 Å (Te–Te, the film's atom first); contacts within 1.17 times their covalent radii and 0.7 Å of both atoms' shortest: none", "structure": {"cell_A": [[0.0, 7.377, 0.0], [-6.389, -3.689, 0.0], [0.0, 0.0, 69.12]], "symbols": "Te Bi S Bi Te Te Bi S Bi Te Te Bi S Bi Te Te Bi S Bi Te Te Bi S Bi Te Te Bi S Bi Te Te Bi S Bi Te Te Bi S Bi Te Te Bi S Bi Te Te Mo Te Te Mo Te Te Mo Te Te Mo Te Te Mo Te Te Mo Te Te Mo Te Te Mo Te Te Mo Te Te Mo Te Te Mo Te Te Mo Te Te Mo Te Te Mo Te Te Mo Te Te Mo Te", "substrate_atoms": 45, "positions_from_the_learned_potential_A": [[-2.12, 3.69, 7.0], [-2.12, 1.24, 8.77], [-4.25, 2.46, 10.51], [-2.13, 3.69, 12.24], [-2.13, 1.23, 14.02], [-4.26, 2.46, 17.2], [-4.26, 0.0, 18.97], [-2.13, 1.23, 20.7], [-4.26, 2.46, 22.43], [-4.26, 0.0, 24.21], [-2.13, 1.23, 27.39], [-4.26, 2.46, 29.17], [-4.28, -0.01, 30.89], [-2.14, 1.23, 32.61], [-4.24, 2.44, 34.41], [-4.25, 0.0, 7.0], [-4.25, -2.45, 8.77], [-6.38, -1.23, 10.51], [-4.26, -0.0, 12.24], [-4.26, -2.46, 14.02], [-0.0, 2.46, 17.2], [-6.39, -3.69, 18.97], [-4.26, -2.46, 20.7], [-0.0, 2.46, 22.43], [-6.39, -3.69, 24.21], [-4.26, -2.46, 27.39], [-6.39, -1.23, 29.17], [-6.38, 3.68, 30.89], [-4.27, -2.46, 32.64], [-0.03, 2.43, 34.4], [-6.38, 3.69, 7.0], [-6.38, 1.24, 8.77], [-2.12, -1.23, 10.51], [-0.0, -0.0, 12.24], [-6.39, 1.23, 14.02], [-2.13, -1.23, 17.2], [-2.13, 3.69, 18.97], [-0.0, 4.92, 20.7], [-2.13, -1.23, 22.43], [-2.13, 3.69, 24.21], [-0.0, 4.92, 27.39], [-2.13, -1.23, 29.17], [-2.13, 3.71, 30.89], [-0.01, 4.91, 32.64], [-2.13, -1.19, 34.39], [-1.27, -0.38, 62.12], [-2.34, 1.47, 60.37], [-1.27, -0.37, 58.62], [-2.33, 1.46, 55.26], [-1.27, -0.38, 53.51], [-2.33, 1.46, 51.75], [-1.27, -0.38, 48.32], [-2.33, 1.46, 46.56], [-1.27, -0.38, 44.81], [-2.32, 1.45, 41.44], [-1.27, -0.39, 39.69], [-2.32, 1.45, 37.93], [-1.27, 3.31, 62.12], [-2.34, 5.16, 60.37], [-1.27, 3.32, 58.62], [-2.33, 5.15, 55.26], [-1.27, 3.31, 53.51], [-2.33, 5.15, 51.75], [-1.27, 3.31, 48.32], [-2.33, 5.15, 46.56], [-1.27, 3.31, 44.81], [-2.33, 5.14, 41.44], [-1.26, 3.29, 39.69], [-2.33, 5.12, 37.95], [-4.46, -2.22, 62.12], [-5.53, -0.37, 60.37], [-4.46, -2.22, 58.62], [-5.53, -0.38, 55.26], [-4.47, -2.22, 53.51], [-5.53, -0.38, 51.75], [-4.46, -2.23, 48.32], [-5.53, -0.38, 46.56], [-4.46, -2.22, 44.81], [-5.51, -0.38, 41.44], [-4.46, -2.24, 39.69], [-5.5, -0.38, 37.95], [-4.46, 1.47, 62.12], [-5.53, 3.31, 60.37], [-4.46, 1.47, 58.62], [-5.53, 3.31, 55.26], [-4.47, 1.46, 53.51], [-5.53, 3.31, 51.75], [-4.46, 1.46, 48.32], [-5.53, 3.31, 46.56], [-4.46, 1.46, 44.81], [-5.53, 3.3, 41.44], [-4.45, 1.47, 39.69], [-5.54, 3.31, 37.94]], "relaxed_positions_A": [[-2.12, 3.69, 7.0], [-2.12, 1.24, 8.77], [-4.25, 2.46, 10.51], [-2.13, 3.69, 12.24], [-2.13, 1.23, 14.02], [-4.26, 2.46, 17.2], [-4.26, 0.0, 18.97], [-2.13, 1.23, 20.7], [-4.26, 2.46, 22.43], [-4.26, 0.0, 24.21], [-2.13, 1.23, 27.39], [-4.26, 2.46, 29.17], [-4.28, -0.02, 30.89], [-2.13, 1.23, 32.59], [-4.24, 2.44, 34.39], [-4.25, 0.0, 7.0], [-4.25, -2.45, 8.77], [-6.38, -1.23, 10.51], [-4.26, 0.0, 12.24], [-4.26, -2.46, 14.02], [0.0, 2.46, 17.2], [-6.39, -3.69, 18.97], [-4.26, -2.46, 20.7], [0.0, 2.46, 22.43], [-6.39, -3.69, 24.21], [-4.26, -2.46, 27.39], [-6.39, -1.23, 29.17], [-6.37, 3.68, 30.89], [-4.27, -2.46, 32.62], [-0.04, 2.44, 34.38], [-6.38, 3.69, 7.0], [-6.38, 1.24, 8.77], [-2.12, -1.23, 10.51], [0.0, 0.0, 12.24], [-6.39, 1.23, 14.02], [-2.13, -1.23, 17.2], [-2.13, 3.69, 18.97], [0.0, 4.92, 20.7], [-2.13, -1.23, 22.43], [-2.13, 3.69, 24.21], [0.0, 4.92, 27.39], [-2.13, -1.23, 29.17], [-2.13, 3.72, 30.89], [-0.0, 4.92, 32.62], [-2.13, -1.19, 34.37], [-1.26, -0.39, 62.23], [-2.33, 1.46, 60.49], [-1.26, -0.38, 58.74], [-2.33, 1.45, 55.37], [-1.26, -0.39, 53.62], [-2.33, 1.45, 51.87], [-1.26, -0.39, 48.43], [-2.32, 1.45, 46.68], [-1.26, -0.39, 44.93], [-2.32, 1.45, 41.46], [-1.27, -0.4, 39.71], [-2.32, 1.45, 37.96], [-1.26, 3.3, 62.23], [-2.33, 5.15, 60.49], [-1.26, 3.3, 58.74], [-2.33, 5.14, 55.37], [-1.26, 3.3, 53.62], [-2.33, 5.14, 51.87], [-1.26, 3.29, 48.43], [-2.32, 5.14, 46.68], [-1.26, 3.3, 44.93], [-2.33, 5.13, 41.46], [-1.25, 3.29, 39.71], [-2.33, 5.12, 37.98], [-4.46, -2.23, 62.23], [-5.52, -0.38, 60.49], [-4.46, -2.23, 58.74], [-5.52, -0.39, 55.37], [-4.46, -2.23, 53.62], [-5.52, -0.39, 51.87], [-4.46, -2.24, 48.43], [-5.52, -0.39, 46.68], [-4.46, -2.23, 44.93], [-5.51, -0.38, 41.46], [-4.46, -2.23, 39.72], [-5.5, -0.37, 37.98], [-4.46, 1.46, 62.23], [-5.52, 3.3, 60.49], [-4.46, 1.46, 58.74], [-5.52, 3.3, 55.37], [-4.46, 1.45, 53.62], [-5.52, 3.3, 51.87], [-4.46, 1.45, 48.43], [-5.52, 3.3, 46.68], [-4.46, 1.45, 44.93], [-5.53, 3.3, 41.46], [-4.45, 1.47, 39.71], [-5.54, 3.31, 37.97]], "largest_force_eV_per_A": 0.023}, "notes_on_the_results": {"warnings": ["Spin–orbit coupling may close or invert Bi₂Te₂S's gap, so its edges may be out by a few tenths of an eV.", "The comparison with measurements had no search of the whole zone, and took every spin–orbit shift from r²SCAN, so it doesn't test how the edges of Bi₂Te₂S are found here."]}, "run_times": ["structure search with the learned potential PET-MAD and D3 (93 atoms): 93 s on 16 vCPUs (Intel Xeon).", "r²SCAN+rVV10 potentials and edges of a bulk crystal in our DFT code, 2 runs (5 to 6 atoms): 4 to 14 s each on 16 vCPUs (AMD EPYC).", "HSE06 band edges of a bulk crystal in our DFT code, 2 runs (5 to 6 atoms): 16 to 31 s each on 16 vCPUs (AMD EPYC, Intel Xeon).", "r²SCAN+rVV10 relaxation of a slab in our DFT code, 3 runs (45 to 93 atoms): 57 to 198 s each on 16 vCPUs (AMD EPYC).", "r²SCAN+rVV10 single point of a slab in our DFT code, 3 runs (45 to 93 atoms): 29 to 160 s each on 16 vCPUs (AMD EPYC).", "HSE06 band edges of Bi₂Te₂S, at listed points and over the zone, in our DFT code (5 atoms): 21 s on 16 vCPUs (Intel Xeon).", "HSE06 band edges of Bi₂Te₂S over the zone, without and with spin–orbit coupling, each started from r²SCAN, in our DFT code (5 atoms): 418 s on 16 vCPUs (Intel Xeon).", "HSE06 band edges of MoTe₂, at listed points and over the zone, in our DFT code (6 atoms): 16 s on 16 vCPUs (AMD EPYC)."]}